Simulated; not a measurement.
{"series": "The size of a vacancy of P in crystals with a gap, at the charge +1", "what_changes": "the host", "about": "These values are gathered from the members' own records, and the series may have further members that aren't given here. A pair of members is compared in the methods that have both. The methods disagree on it if two put it in opposite orders, each by more than any stated margin, and it's otherwise too close to tell if one is within that margin. Signs are counted likewise. A percentage is null where the mean size is within the margin. Agreement between methods doesn't show that they're right.", "quantities": [{"quantity": "the relaxation volume with the Fermi level tied to the conduction band's edge, in Å³", "methods_and_checks": ["Plane-wave PAW DFT, from supercells' stresses, with each method on its own lattice. Against measurements, and as a share of their mean size, HSE06 missed the volumes of 12 dopants in Si, Ge, GaAs and diamond by 20% on average, the pressure shifts of 16 levels in Si, Ge, GaAs and InP by 19%, and the traceless dipoles of 6 defects in Si and diamond by 26%, with every clear sign right. Most of those levels' shifts are largely the band's own. No other host was checked, and so no oxide or nitride."], "members": [{"member": "zinc-blende GaP", "HSE06": -9.2, "DD-r²SCAN": -9.1, "r²SCAN": -9.6}, {"member": "zinc-blende InP", "HSE06": 6.8, "DD-r²SCAN": 5.8, "r²SCAN": 5.2}], "agreement": {"margin": 0.7, "all methods": {"on_each_member's_sign": {"agree": 2, "disagree": 0}, "on_each_pair's_order": {"agree": 1, "disagree": 0}}, "DD-r²SCAN against HSE06": {"on_each_member's_sign": {"agree": 2, "disagree": 0}, "on_each_pair's_order": {"agree": 1, "disagree": 0}, "mean_difference": -0.45, "mean_absolute_difference_as_percent_of_the_mean_size": 6.9, "mean_absolute_difference_in_changes_between_members_as_percent_of_their_mean_size": 6.9}, "r²SCAN against HSE06": {"on_each_member's_sign": {"agree": 2, "disagree": 0}, "on_each_pair's_order": {"agree": 1, "disagree": 0}, "mean_difference": -1.0, "mean_absolute_difference_as_percent_of_the_mean_size": 12.5, "mean_absolute_difference_in_changes_between_members_as_percent_of_their_mean_size": 7.5}}}]}